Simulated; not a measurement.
{"formula": "SrAl", "space_group": "Pmmn", "property": "plasma frequency and Fermi velocity", "method": {"name": "r²SCAN", "program": "The DFT code and BoltzTraP2 26.3.1", "known_error": "In our tests on 28 metals, its plasma frequencies missed the measured ones by 13% in the median and were mostly too high, most of all in the magnets Fe and FeSn, at 1.7 and 2.6 times the measured."}, "notes": ["BoltzTraP2 interpolated the bands from 176 irreducible k-points. The sums over the Fermi surface are at 300 K, without spin–orbit coupling. The plasma frequency is Drude's, unscreened. All electrons are taken to have one mean free path λ, which isn't calculated. Correlations that make electrons heavier are left out.", "These are the figures of the magnetic order that is given, and can change much with that order."], "caution": "The crystal's structure or ground state is in some doubt; see the notes after the results.", "structure": {"origin_choice": 2, "cell": {"a": 5.892, "b": 9.986, "c": 10.314}, "sites": [["Sr", "2a", 0.25, 0.25, -0.0009], ["Sr", "4e", 0.25, 0.0656, 0.4164], ["Sr", "4e", 0.25, 0.5514, 0.8125], ["Al", "2b", 0.25, 0.75, 0.5407], ["Al", "4e", 0.25, 0.6132, 0.135], ["Al", "4f", 0.0052, 0.25, 0.6847]], "relaxed_in": "r²SCAN", "starting_structure": "a guess, made by putting other elements into another crystal's structure, and relaxing or resizing it with learned potentials"}, "values": {"plasma_frequency_eV": 1.68, "rms_fermi_velocity_1e5_m_per_s": 2.78, "resistivity_times_mean_free_path_1e-16_ohm_m2": 52.3, "lowest_plasma_frequency_eV": 1.37, "highest_plasma_frequency_eV": 2.09, "resistivity_times_mean_free_path_along_best_axis_1e-16_ohm_m2": 35.1, "resistivity_times_mean_free_path_along_worst_axis_1e-16_ohm_m2": 78.1, "spin_polarisation_of_current_percent": 12}, "ground_state": {"method": "r²SCAN", "program": "dft", "energy_above_hull_meV_per_atom": 15, "magnetic_order": "ferromagnetic", "kind_of_order_is_decided_in_this_method": false}, "notes_on_the_results": {"notes": ["The plasma frequency is 2.09 eV along a, 1.51 along b and 1.37 along c, with a root mean square of 1.68.", "The resistivity times λ is 35.1 × 10⁻¹⁶ Ω m² along a, 62.4 along b and 78.1 along c, with a harmonic mean of 52.3.", "The mean plasma frequency is 1.26 eV for the majority spin and 1.12 eV for the minority spin, which add in squares. In these sums the two spins have 0.21 and 0.21 states per eV and atom, with root-mean-square velocities of 2.94 and 2.62 × 10⁵ m/s. With one relaxation time, the current's spin polarisation is 12%, in favour of the majority spin.", "The remaining notes are on the crystal's structure and ground state.", "Learned potentials relaxed some other structures of this formula and put them higher, and DFT didn't calculate them, so one may still be lower.", "The magnetic order is undecided, since a rougher run with opposed spins, which are slight within the atomic spheres, ended near or below parallel spins and wasn't followed up. DFT often gives a metal weak moments that the real one lacks, so this one's may not be real."]}, "run_times": {"this_property": ["r²SCAN single point with band energies, 5 runs (20 atoms, 160 k-points, spin-polarised): from 54 s (bands at 35 k-points) to 2.0 min (bands at 320 k-points) on 16 vCPUs (AMD EPYC), summing to 6.6 min.", "BoltzTraP2, band interpolation and Boltzmann transport, 3 runs (20 atoms): from 3 s (16 bands, 35 irreducible k-points) to 3 s (17 bands, 176 irreducible k-points) on 4 vCPUs (AMD EPYC), summing to 9 s.", "Together these used 1.8 vCPU-hours."]}}